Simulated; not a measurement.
{"formula": "HfRuIn5", "space_group": "P4/mmm", "property": "Bader charges", "method": {"name": "r²SCAN, with Bader's analysis of the density", "program": "our DFT code", "known_error": "In our tests on over 100 crystals, our DFT code's and VASP's mean charges of an element differed by 0.01 e in the median, and by about 0.3 e at most, in perchlorates, where our DFT code's match a calculation with all the electrons."}, "notes": ["Sites are numbered by element in the order of the structure's list, and are given only where an element's atoms differ by 0.05 e or more.", "A Bader charge is not an oxidation state: in a salt it's usually smaller, and in an alloy it also counts how the atoms share the space.", "Our own script averages the atoms' charges, and gives any maximum of the density on a bond between two like atoms of a non-metal or metalloid to those atoms.", "Electrons between the atoms, as in an electride, count as an atom's unless the density has a maximum there.", "The values leave out spin–orbit coupling."], "values": {"mean_charges_e": {"Hf": 1.22, "Ru": -0.87, "In": -0.07}, "charges_of_unlike_sites_e": {"In1": -0.46, "In2": 0.03}, "mean_basin_volumes_Å3": {"Hf": 17.7, "Ru": 20.7, "In": 22.4}}, "structure": {"cell": {"a": 4.538, "c": 7.303}, "sites": [["Hf", "1a", 0, 0, 0], ["Ru", "1b", 0, 0, 0.5], ["In", "1c", 0.5, 0.5, 0], ["In", "4i", 0, 0.5, 0.2957]], "relaxed_in": "r²SCAN", "starting_structure": "a guess, made by putting other elements into a known structure and scaling its cell"}, "ground_state": {"method": "r²SCAN", "program": "our DFT code", "energy_above_hull_meV_per_atom": 101, "magnetic_order": "none"}, "run_times": {"this_property": ["Our DFT code, r²SCAN single point with Bader charges (7 atoms, 576 k-points): 24 s on 4 vCPUs (AMD EPYC)."]}}